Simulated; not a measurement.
{"material": "amorphous Si₅₀Sc₂₆Sr₁₈Ta₆ oxynitride with 37% N", "family": "silicate, aluminate and oxynitride glasses", "design": {"Al": 0, "Mg": 0, "Sr": 18, "La": 0, "Y": 0, "Sc": 26, "Ta": 6, "Ti": 0, "nitrogen": 37}, "nominal_atomic_percent": {"Si": 20.4, "Sc": 10.61, "Sr": 7.34, "Ta": 2.45, "O": 37.3, "N": 21.91}, "method": "One small cell of this glass, which a learned potential quenched from the melt. r²SCAN in the DFT code relaxed the atoms without spin, in a cell whose volume the potential had set, and HSE06 was run on the result. A gap lies between a cell's highest filled and lowest empty levels at Γ, so tail and defect states count. The formation energy is from the elements' crystals and O₂ and N₂ molecules, with no correction. The quench is many orders of magnitude faster than any real melt's, and the glass has no hydrogen or pores, so a deposited film may be denser or lighter. This composition may crystallise, unmix or lose nitrogen when it is really melted.", "check_against_measurements": "None of these values has been checked against measurements.", "atoms_in_the_cell": {"N": 18, "O": 30, "Sc": 8, "Si": 17, "Sr": 6, "Ta": 2}, "shows_crystalline_order": false, "formation_energy_ev_per_atom": -2.468, "r2scan_gap_ev": 2.679, "hse06_gap_ev": 3.578, "relaxation": {"converged": true, "steps": 11, "energy_change_ev": -0.273, "largest_force_left_ev_per_angstrom": 0.029}, "structure_from_the_learned_potential": {"cubic_cell_side_angstrom": 10.291, "positions_angstrom": {"N": [[3.337, 0.052, 7.811], [3.136, 2.872, 6.888], [4.078, 3.34, 3.991], [9.105, 8.12, 5.335], [5.073, 1.258, 5.798], [0.615, 9.323, 8.274], [2.653, 0.96, 4.92], [1.486, 9.815, 2.857], [7.013, 6.31, 6.022], [6.056, 1.645, 3.188], [1.718, 4.327, 4.877], [8.915, 6.924, 8.113], [9.127, 9.582, 3.045], [10.194, 0.529, 0.731], [5.073, 3.593, 1.3], [7.706, 0.472, 5.017], [9.396, 2.962, 0.888], [10.183, 8.053, 0.893]], "O": [[0.356, 3.118, 6.908], [5.568, 7.069, 8.268], [6.919, 3.137, 5.355], [5.325, 8.561, 6.076], [9.614, 5.599, 6.017], [2.85, 7.67, 8.813], [7.46, 5.117, 0.776], [8.101, 4.258, 8.207], [2.085, 3.938, 2.112], [9.46, 5.143, 2.522], [3.591, 8.767, 1.419], [0.106, 0.258, 5.322], [3.112, 4.614, 9.773], [3.93, 9.182, 3.852], [1.683, 1.864, 9.041], [7.815, 9.062, 9.483], [5.466, 4.43, 8.93], [1.781, 5.264, 7.42], [3.156, 6.034, 3.268], [10.018, 5.319, 10.141], [7.39, 1.018, 0.687], [8.875, 1.516, 8.839], [4.479, 5.939, 6.233], [5.148, 6.355, 0.907], [6.149, 5.553, 3.122], [0.575, 1.974, 3.347], [3.604, 1.19, 2.102], [2.506, 8.527, 6.345], [6.312, 8.618, 2.237], [4.309, 2.163, 9.32]], "Sc": [[4.712, 7.487, 2.64], [0.221, 1.141, 7.848], [7.248, 0.101, 2.475], [9.932, 4.94, 8.07], [7.122, 5.737, 8.917], [5.826, 4.81, 5.01], [3.63, 5.851, 8.217], [1.027, 2.283, 1.405]], "Si": [[2.707, 4.44, 3.539], [3.692, 2.244, 5.353], [6.499, 1.585, 4.824], [2.246, 8.944, 7.961], [4.72, 2.412, 2.575], [0.029, 9.525, 1.814], [9.132, 4.594, 1.027], [3.166, 9.887, 2.519], [5.946, 5.089, 1.549], [8.989, 9.709, 4.769], [8.875, 1.487, 0.216], [4.428, 3.695, 9.972], [8.623, 6.879, 6.358], [3.099, 1.712, 8.268], [5.656, 7.073, 6.623], [1.175, 0.702, 4.13], [1.771, 3.895, 6.482]], "Sr": [[6.745, 2.322, 7.94], [1.841, 6.266, 0.893], [9.467, 3.591, 4.532], [8.278, 7.193, 2.945], [1.281, 6.879, 5.09], [5.361, 8.948, 9.921]], "Ta": [[9.498, 8.395, 9.345], [3.919, 9.845, 5.803]]}}, "structure_relaxed_by_dft": {"cubic_cell_side_angstrom": 10.291, "positions_angstrom": {"N": [[3.34, 0.08, 7.795], [3.131, 2.883, 6.852], [4.074, 3.344, 3.978], [9.066, 8.105, 5.344], [5.061, 1.256, 5.767], [0.597, 9.4, 8.248], [2.643, 0.945, 4.913], [1.508, 9.864, 2.81], [7.009, 6.277, 6.132], [6.166, 1.774, 3.203], [1.697, 4.344, 4.852], [8.97, 6.875, 8.136], [9.132, 9.57, 3.044], [10.161, 0.497, 0.7], [5.075, 3.62, 1.285], [7.724, 0.489, 4.984], [9.234, 2.886, 0.951], [10.211, 8.037, 0.894]], "O": [[0.355, 3.112, 6.885], [5.542, 7.123, 8.293], [6.879, 3.158, 5.464], [5.355, 8.574, 6.063], [9.605, 5.586, 5.993], [2.754, 7.686, 8.806], [7.474, 5.142, 0.745], [8.104, 4.234, 8.219], [2.063, 3.879, 2.103], [9.49, 5.125, 2.474], [3.626, 8.786, 1.41], [0.114, 0.205, 5.324], [3.131, 4.678, 9.768], [3.954, 9.192, 3.841], [1.664, 1.901, 8.994], [7.89, 9.031, 9.459], [5.485, 4.439, 8.931], [1.772, 5.262, 7.398], [3.154, 6.007, 3.222], [10.05, 5.178, 10.124], [7.317, 0.881, 0.663], [8.826, 1.499, 8.838], [4.463, 5.993, 6.231], [5.205, 6.386, 0.939], [6.205, 5.48, 3.138], [0.523, 1.967, 3.397], [3.738, 1.164, 2.109], [2.511, 8.555, 6.344], [6.335, 8.62, 2.288], [4.276, 2.206, 9.314]], "Sc": [[4.714, 7.514, 2.625], [0.18, 1.16, 7.845], [7.264, 0.12, 2.547], [9.936, 4.918, 8.054], [7.141, 5.736, 8.859], [5.83, 4.82, 5.041], [3.575, 5.925, 8.222], [0.873, 2.25, 1.442]], "Si": [[2.693, 4.414, 3.51], [3.673, 2.238, 5.323], [6.522, 1.611, 4.848], [2.215, 8.994, 7.949], [4.778, 2.434, 2.581], [0.032, 9.514, 1.807], [9.111, 4.541, 1.012], [3.196, 9.907, 2.517], [5.979, 5.095, 1.549], [9.0, 9.694, 4.772], [8.801, 1.402, 0.217], [4.427, 3.734, 9.962], [8.638, 6.862, 6.378], [3.084, 1.739, 8.246], [5.644, 7.096, 6.657], [1.158, 0.686, 4.135], [1.758, 3.893, 6.454]], "Sr": [[6.714, 2.366, 7.968], [1.767, 6.196, 0.936], [9.447, 3.604, 4.507], [8.319, 7.195, 2.876], [1.289, 6.86, 5.142], [5.549, 9.001, 10.039]], "Ta": [[9.569, 8.382, 9.345], [3.94, 9.856, 5.792]]}}, "run_times": ["a learned potential's quench at 7 K/ps in LAMMPS, 4 melts to a run, 4 runs (400 to 402 atoms): 2,667 to 4,783 s each on 4 vCPUs (AMD EPYC, Intel Xeon).", "a learned potential's quench of 6 small cells in LAMMPS (81 atoms): 256 s on 4 vCPUs (AMD EPYC).", "r²SCAN relaxation, 6 runs (78 to 81 atoms): 80 to 115 s each on 16 vCPUs (Intel Xeon).", "r²SCAN single point, 6 runs (78 to 81 atoms): 8 to 22 s each on 16 vCPUs (Intel Xeon).", "HSE06 single point, 6 runs (78 to 81 atoms): 22 to 30 s each on 16 vCPUs (Intel Xeon)."]}